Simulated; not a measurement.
{"formula": "NiRu3As4", "space_group": "Pm", "property": "Bader charges", "method": {"name": "r²SCAN, with Bader's analysis of the density", "program": "our DFT code", "known_error": "In our tests on over 100 crystals, our DFT code's and VASP's mean charges of an element differed by 0.01 e in the median, and by about 0.3 e at most, in perchlorates, where our DFT code's match a calculation with all the electrons."}, "notes": ["Sites are numbered by element in the order of the structure's list, and are given only where an element's atoms differ by 0.05 e or more.", "A Bader charge is not an oxidation state: in a salt it's usually smaller, and in an alloy it also counts how the atoms share the space.", "Our own script averages the atoms' charges, and gives any maximum of the density on a bond between two like atoms of a non-metal or metalloid to those atoms.", "Electrons between the atoms, as in an electride, count as an atom's unless the density has a maximum there."], "structure": {"cell": {"a": 5.483, "b": 3.587, "c": 6.111, "beta": 89.74}, "sites": [["Ni", "1a", 0, 0, 0], ["Ru", "1a", 0.5014, 0, 0.0913], ["Ru", "1b", 0.4939, 0.5, 0.4913], ["Ru", "1b", 0.9958, 0.5, 0.5947], ["As", "1a", 0.3004, 0, 0.7151], ["As", "1a", 0.7935, 0, 0.3858], ["As", "1b", 0.1919, 0.5, 0.2072], ["As", "1b", 0.691, 0.5, 0.8787]], "relaxed_in": "r²SCAN", "starting_structure": "a guess, made by putting other elements into another crystal's structure, and relaxing or resizing it with learned potentials"}, "values": {"mean_charges_e": {"Ni": 0.2, "Ru": 0.02, "As": -0.07}, "charges_of_unlike_sites_e": {"As1": -0.08, "As2": -0.03, "As3": -0.1, "As4": -0.05}, "mean_basin_volumes_Å3": {"Ni": 11.3, "Ru": 15.0, "As": 15.9}}, "ground_state": {"method": "r²SCAN", "program": "our DFT code", "energy_above_hull_meV_per_atom": 24, "magnetic_order": "none"}, "run_times": {"this_property": ["Our DFT code, r²SCAN single point with Bader charges (8 atoms, 720 k-points): 29 s on 16 vCPUs (AMD EPYC)."]}}